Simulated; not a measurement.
{"formula": "VO(AsO4)", "space_group": "Cc", "property": "orbital make-up of the electronic states", "method": {"name": "r²SCAN, with Löwdin's projections of the states", "program": "our DFT code", "known_error": "In our tests on 61 crystals, our DFT code and VASP agreed within 0.05 eV on a centre and 1 point on a share nine times in ten, but another choice of orbitals often changes a share by 10 to 60% of itself, and typically moves a centre by 0.1 eV, or by 0.3 for an early metal's d and 0.7 for a metal's p."}, "notes": ["Our DFT code projects the states on free atoms' orbitals, made orthogonal by Löwdin's method, and our own script averages over energy, so counts and shares are approximate.", "A shell's centre is the mean energy of the middle 80% of its filled states, over all its element's atoms, and its marks are the means around their 10% and 90% points. Its count includes its share of the bonds, so a formally empty shell has one too.", "What a shell has below the lowest energy that is counted, as in the 2s bands of N, O and F, is left out, so its count can be short.", "Energies are from the valence-band top, and states are counted down to −12 eV, or −17 for As 4s. A shell may have gaps between its marks, so its centre is a mean and needn't be a level. Weight in a distant band can pull a mark far out, and the centre too.", "The shares of the highest filled and the lowest empty state are means over any states that are degenerate with them. Those within 0.3 eV can differ, since a flatter band nearby can outweigh that state.", "The rest of the states lies in shells that aren't named, such as most elements' outer s, or in no orbital, as between the atoms. Most metals' empty p shells aren't projected on, so their neighbours' counts and shares take in part of that weight.", "The remaining notes are on the crystal's structure and ground state.", "In our tests on thirteen oxides of pentavalent V, the gap in r²SCAN was from 13% narrower than the measured one to 30% wider, and more often wider."], "values": {"filled_shells": {"V 3d": {"electrons_per_atom": 2.9, "centre_eV": -3.35, "lower_mark_eV": -5.7, "upper_mark_eV": -1.5}, "As 4s": {"electrons_per_atom": 0.5, "centre_eV": -8.55, "lower_mark_eV": -8.8, "upper_mark_eV": -7.1}, "As 4p": {"electrons_per_atom": 1.1, "centre_eV": -4.75, "lower_mark_eV": -5.7, "upper_mark_eV": -1.8}, "O 2p": {"electrons_per_atom": 4.8, "centre_eV": -2.36, "lower_mark_eV": -5.6, "upper_mark_eV": -0.5}}, "shares_within_0.3_eV_of_the_valence_band_top_percent": {"O 2p": 97, "V 3d": 1, "the rest": 2}, "shares_within_0.3_eV_of_the_conduction_band_bottom_percent": {"V 3d": 77, "O 2p": 16, "As 4p": 3, "As 4s": 1, "the rest": 3}, "shares_of_the_highest_filled_state_percent": {"O 2p": 97, "V 3d": 1, "the rest": 1}, "shares_of_the_lowest_empty_state_percent": {"V 3d": 83, "O 2p": 8, "As 4p": 6, "the rest": 3}}, "structure": {"cell": {"a": 7.491, "b": 7.059, "c": 7.4, "beta": 116.59}, "sites": [["V", "4a", 0, 0.2318, 0], ["As", "4a", 0.2071, 0.3694, 0.708], ["O", "4a", 0.0412, 0.4932, 0.0185], ["O", "4a", 0.0826, 0.2264, 0.7922], ["O", "4a", 0.1914, 0.1666, 0.1931], ["O", "4a", 0.3158, 0.2264, 0.6053], ["O", "4a", 0.3799, 0.4949, 0.9005]], "relaxed_in": "r²SCAN", "starting_structure": "a guess, made by putting other elements into another crystal's structure, and relaxing or resizing it with learned potentials"}, "ground_state": {"method": "r²SCAN", "program": "our DFT code", "energy_above_hull_meV_per_atom": 0, "magnetic_order": "none"}, "run_times": {"this_property": ["Our DFT code, r²SCAN single point with density of states (14 atoms, 100 k-points, 1,296-point k-mesh for the density of states): 37 s on 16 vCPUs (AMD EPYC)."]}}